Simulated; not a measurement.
{"property": "how strain changes a point defect's energies", "host": "rutile GeO2", "formula": "GeO2", "defect": "F on a site of O paired with a vacancy of Ge", "symbol": "F_O–v_Ge", "method": "Plane-wave PAW DFT, in a supercell of 144 sites with one k-point away from Γ, Gaussian smearing of 0.01 eV and no symmetry, at 0 K and without vibrations, dispersion or spin–orbit coupling. Each charge starts from its own lowest site, structure and spin, which a search of many sites, rebonded shapes and random moves had found in r²SCAN and HSE06, without strain and with an older build. HSE06 relaxed the atoms to 0.005 eV/Å without strain, and to 0.01 at each strain of the series. DD-r²SCAN, r²SCAN and HSEsol each moved the atoms again, without strain. Each method has its own lattice and elastic constants, and its cutoff's middle is 510 eV in HSE06, 570 eV in DD-r²SCAN, 570 eV in r²SCAN and 570 eV in HSEsol. DD-r²SCAN is a dielectric-dependent global hybrid on r²SCAN, whose 24.9% of exact exchange is the inverse of r²SCAN's optical permittivity. G₀W₀ gives only the slope of the host's gap, on r²SCAN's orbitals and lattice and among 4×4×4 k-points, and warned that its gap or screening isn't converged. Each relaxed cell was searched for lower electronic states, with an open shell's net spin held. A strained one starts from the unstrained structure and magnetic order, so another form may come lower under strain. Dipoles come from the stress less the perfect supercell's, averaged over the defect's own symmetry. Charged formation energies have Kumagai and Oba's correction, with r²SCAN's static permittivity and its slope in the strain. Their dipoles take the band edge's own slope, in place of the program's estimated offset.", "known_error": "Against measurements, and as a share of their mean size, HSE06 missed the volumes of 12 dopants in Si, Ge, GaAs and diamond by 20% on average, the pressure shifts of 16 levels in Si, Ge, GaAs and InP by 19%, and the traceless dipoles of 6 defects in Si and diamond by 26%, with every clear sign right. Most of those levels' shifts are largely the band's own. No other host was checked, and so no oxide or nitride.", "definitions": "Strain and stress are positive in tension. The conventional cell's a lies along x and its b in the plane of x and y, and tensors are listed as xx, yy, zz, yz, xz and xy. The elastic dipole is minus the formation energy's slope in the strain, with the atoms' chemical potentials fixed. The relaxation volume is that energy's slope in the pressure, where 1 Å³ is 6.24 meV/GPa. It's the crystal's change of volume at a fixed number of sites. An atom's listed neighbours are only its nearest, and may leave out bonds that are over about a tenth longer. So these volumes and the series leave out the new site that a vacancy's atom may take elsewhere, which its formation volume and enthalpy would include. A charged defect's values depend on where its electrons go, and have the Fermi level tied to the valence band's top unless they name the conduction band. Where a strain splits either edge, dipoles and slopes take its mean, while the series takes the highest valence state and the lowest conduction one. Under biaxial strain the crystal is a film on the named plane with a free face, and under uniaxial stress a bar along the named direction with free sides, both by linear elasticity. Slopes are for the printed orientation under each equivalent plane or direction. The series takes at each sign the one that lowers the energy most, as if the defect could turn. Each charge is oriented and turned by itself, so the difference of two charges' printed slopes needn't be a level's. The values hold only for the printed form and its copies under the host's symmetry. Any form on an unlike site or along an unlike bond wasn't strained, though it can lie close in energy and have slopes of the other sign.", "notes": ["By the search it can also take the charge 0, +1 and +2, at which it wasn't strained.", "All the methods share a supercell and k-point that needn't have the host's symmetry. Where an unpaired electron has nearly equal orbitals to choose from, that can pick one or turn the dipole.", "r²SCAN has no value for the charge -2, since its spin was shared out differently."], "host_crystal": {"space_group": "P4_2/mnm", "a_b_c_Å": {"HSE06": [4.408, 4.408, 2.861], "DD-r²SCAN": [4.369, 4.369, 2.844], "r²SCAN": [4.412, 4.412, 2.87], "HSEsol": [4.372, 4.372, 2.849]}, "volume_per_atom_Å3": {"HSE06": 9.27, "DD-r²SCAN": 9.05, "r²SCAN": 9.31, "HSEsol": 9.08}, "bulk_modulus_GPa": {"HSE06": 244, "DD-r²SCAN": 274, "r²SCAN": 241, "HSEsol": 263}, "elastic_constants_in_HSE06_GPa": {"C11": 330, "C12": 179, "C13": 183, "C33": 603, "C44": 158, "C66": 261}, "band_gap_eV": {"HSE06": 3.85, "DD-r²SCAN": 5.43, "r²SCAN": 2.5, "HSEsol": 4.06}, "gap_under_pressure_meV_per_GPa": {"HSE06": 52.8, "DD-r²SCAN": 52.1, "r²SCAN": 51.4, "HSEsol": 51.9, "G₀W₀": 64.3}, "dipole_to_add_per_unit_charge_for_the_conduction_band_in_HSE06_eV": [11.6, 11.6, 20.1, 0.0, 0.0, 0.0]}, "states": [{"charge": -2, "net_spin_μB": 1, "structure_in_HSE06": {"point_group_within_0.04_Å": "1", "in_words": "One F has 2 Ge at 1.90 to 1.91 Å, and lies on a site of O, which in the perfect crystal has 3 neighbours at a mean 1.88 Å. A site of Ge, which in the perfect crystal has 6 neighbours at a mean 1.88 Å, is empty, with 5 O at 1.96 to 2.02 Å and 1 F at 2.01 Å from its middle. The largest moments, in μB, are 0.82 on O.", "nearest_atoms_Å": ["F -0.46 -0.46 -0.77", "Ge 0.54 0.54 -2.04", "Ge -1.80 -1.80 -0.66", "O 1.35 1.35 -0.73", "O -0.44 -0.45 2.28", "O 1.87 -0.93 0.79", "O -0.97 1.86 0.76", "O 1.27 1.47 2.31"]}, "Bader_charges_and_volumes_in_HSE06": "F -0.76 e and 11.1 Å³; the perfect host's Ge +2.64 e and 5.9 Å³; the perfect host's O -1.32 e and 11.0 Å³", "elastic_dipole_eV": {"HSE06": [12.3, 10.7, 3.4, -3.4, -1.9, 2.2], "DD-r²SCAN": [12.6, 10.9, 2.5, -3.6, -1.9, 2.8], "HSEsol": [11.9, 10.1, 2.3, -3.5, -1.9, 2.2]}, "relaxation_volume_Å3": {"HSE06": 6.8, "DD-r²SCAN": 6.0, "HSEsol": 5.8}, "relaxation_volume_with_the_Fermi_level_at_the_conduction_band_Å3": {"HSE06": -10.1, "DD-r²SCAN": -10.7, "HSEsol": -10.8}, "slopes_of_the_formation_energy": {"meV_per_%_of_biaxial_strain": {"(0 0 1)": {"HSE06": -209, "DD-r²SCAN": -219, "HSEsol": -206}}, "meV_per_%_of_strain_under_uniaxial_stress": {"[1 0 0]": {"HSE06": -69, "DD-r²SCAN": -70, "HSEsol": -67}, "[0 1 0]": {"HSE06": -46, "DD-r²SCAN": -45, "HSEsol": -41}}}}, {"charge": -3, "net_spin_μB": 0, "structure_in_HSE06": {"point_group_within_0.1_Å": "m", "in_words": "One F has 2 Ge at 1.90 to 1.91 Å, and lies on a site of O, which in the perfect crystal has 3 neighbours at a mean 1.88 Å. A site of Ge, which in the perfect crystal has 6 neighbours at a mean 1.88 Å, is empty, with 5 O at 1.97 to 2.00 Å and 1 F at 2.01 Å from its middle.", "nearest_atoms_Å": ["F -0.46 -0.46 -0.77", "Ge 0.54 0.54 -2.03", "Ge -1.81 -1.81 -0.65", "O 1.35 1.35 -0.74", "O 1.37 1.37 2.29", "O -0.46 -0.46 2.28", "O -0.96 1.86 0.77", "O 1.86 -0.96 0.77"]}, "Bader_charges_and_volumes_in_HSE06": "F -0.76 e and 11.1 Å³", "elastic_dipole_eV": {"HSE06": [13.8, 13.8, 6.0, -1.1, -1.1, 0.0], "DD-r²SCAN": [14.1, 14.1, 5.2, -1.1, -1.1, 0.4], "r²SCAN": [13.0, 13.0, 5.1, -1.1, -1.1, -0.1], "HSEsol": [13.5, 13.5, 4.8, -1.1, -1.1, 0.1]}, "relaxation_volume_Å3": {"HSE06": 8.3, "DD-r²SCAN": 7.4, "r²SCAN": 7.8, "HSEsol": 7.4}, "relaxation_volume_with_the_Fermi_level_at_the_conduction_band_Å3": {"HSE06": -17.0, "DD-r²SCAN": -17.7, "r²SCAN": -16.9, "HSEsol": -17.6}, "slopes_of_the_formation_energy": {"meV_per_%_of_biaxial_strain": {"(0 0 1)": {"HSE06": -240, "DD-r²SCAN": -250, "r²SCAN": -228, "HSEsol": -241}}, "meV_per_%_of_strain_under_uniaxial_stress": {"[1 0 0], [0 1 0]": {"HSE06": -66, "DD-r²SCAN": -65, "r²SCAN": -60, "HSEsol": -63}}}}], "levels": [{"transition": "(-2/-3)", "above_the_valence_band_eV": {"HSE06": 1.77, "DD-r²SCAN": 2.52, "HSEsol": 1.71}, "growth_of_its_distance_from_the_valence_band_meV_per_GPa": {"HSE06": 10, "DD-r²SCAN": 9, "HSEsol": 9}, "growth_of_its_distance_from_the_conduction_band_meV_per_GPa": {"HSE06": 43, "DD-r²SCAN": 43, "HSEsol": 43}}], "agreement_of_the_methods": "Each of the defect's volumes and slopes has 3 to 4 methods. Of the 11 that aren't close to zero, they agree on every sign, and their range is a median 8% of the largest size. They agree on the order of the charges' volumes.", "series_in_HSE06": {"hydrostatic_pressure": {"volume_change_%": [-1.5, 0.0, 1.5], "pressure_GPa": [3.84, 0.0, -3.49], "band_gap_eV": [4.052, 3.854, 3.665], "charge_-2": {"change_in_formation_energy_meV": [144, 0, -160], "mean_distance_from_F_to_its_2_nearest_Ge_Å": [1.891, 1.9, 1.91], "mean_distance_from_an_empty_site_of_Ge_to_its_neighbours_Å": [1.97, 1.992, 2.014]}, "charge_-3": {"change_in_formation_energy_meV": [178, 0, -193], "mean_distance_from_F_to_its_2_nearest_Ge_Å": [1.895, 1.904, 1.915], "mean_distance_from_an_empty_site_of_Ge_to_its_neighbours_Å": [1.972, 1.993, 2.014]}, "(-2/-3)_above_the_valence_band_eV": [1.804, 1.77, 1.737]}, "biaxial_strain_on_(0 0 1)": {"strain_%": [-2.0, -1.0, 0.0, 1.0, 2.0], "stress_GPa": [-8.97, -4.23, 0.0, 3.73, 6.98], "volume_change_per_unit_strain": 1.39, "band_gap_eV": [4.126, 3.977, 3.854, 3.756, 3.685], "rise_of_the_valence_top_beyond_its_mean_slope_meV": [-15, -4, 0, -4, -15], "charge_-2": {"change_in_formation_energy_meV": [387, 202, 0, -216, -447], "mean_distance_from_F_to_its_2_nearest_Ge_Å": [1.883, 1.891, 1.9, 1.91, 1.921], "mean_distance_from_an_empty_site_of_Ge_to_its_neighbours_Å": [1.959, 1.976, 1.992, 2.006, 2.019]}, "charge_-3": {"change_in_formation_energy_meV": [452, 233, 0, -245, -502], "mean_distance_from_F_to_its_2_nearest_Ge_Å": [1.886, 1.895, 1.904, 1.915, 1.928], "mean_distance_from_an_empty_site_of_Ge_to_its_neighbours_Å": [1.961, 1.978, 1.993, 2.007, 2.019]}, "(-2/-3)_above_the_valence_band_eV": [1.835, 1.802, 1.77, 1.741, 1.715]}, "uniaxial_stress_along_[1 0 0]_unless_another_is_named": {"strain_%": [-1.0, 0.0, 1.0], "stress_GPa": [-2.19, 0.0, 2.19], "volume_change_per_unit_strain": 0.38, "band_gap_eV": [3.891, 3.854, 3.829], "rise_of_the_valence_top_beyond_its_mean_slope_meV": [-7, 0, -6], "charge_-2": {"direction": ["[0 1 0]", null, "[1 0 0]"], "change_in_formation_energy_meV": [55, 0, -61], "mean_distance_from_F_to_its_2_nearest_Ge_Å": [1.898, 1.9, 1.903], "mean_distance_from_an_empty_site_of_Ge_to_its_neighbours_Å": [1.988, 1.992, 1.997]}, "charge_-3": {"change_in_formation_energy_meV": [83, 0, -53], "mean_distance_from_F_to_its_2_nearest_Ge_Å": [1.902, 1.904, 1.907], "mean_distance_from_an_empty_site_of_Ge_to_its_neighbours_Å": [1.99, 1.993, 1.997]}, "(-2/-3)_above_the_valence_band_eV": [1.798, 1.77, 1.778]}}, "run_times": ["HSE06 relaxation and search for lower states of the perfect supercell, in the DFT code (144 atoms): 21 s on one H200.", "HSE06 relaxation and search for lower states, in the DFT code, 2 runs (143 atoms): 27 to 57 s each on one H200.", "HSE06 relaxations and searches for lower states under strain of the perfect supercell, in the DFT code, 3 runs (144 atoms): 35 to 42 s each on one H200.", "HSE06 relaxations and searches for lower states under strain of the perfect supercell, in the DFT code (144 atoms): 75 s on one H100.", "HSE06 relaxations and searches for lower states under strain, in the DFT code, 2 runs (143 atoms): 166 to 271 s each on one H200.", "DD-r²SCAN relaxation and search for lower states of the perfect supercell, in the DFT code (144 atoms): 28 s on one H200.", "DD-r²SCAN relaxation and search for lower states, in the DFT code, 2 runs (143 atoms): 45 to 58 s each on one H200.", "r²SCAN relaxation and search for lower states of the perfect supercell, in the DFT code (144 atoms): 155 s on 8 vCPUs (Intel Xeon).", "r²SCAN relaxation and search for lower states, in the DFT code, 2 runs (143 atoms): 199 to 581 s each on 8 vCPUs (AMD EPYC).", "HSEsol relaxation and search for lower states of the perfect supercell, in the DFT code (144 atoms): 31 s on one H200.", "HSEsol relaxation and search for lower states, in the DFT code, 2 runs (143 atoms): 39 to 54 s each on one H200."]}